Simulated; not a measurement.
{"material": "amorphous Si₅₁Mg₂₈Y₂₁ oxynitride with 28% N", "family": "silicate, aluminate and oxynitride glasses", "design": {"Al": 0, "Mg": 28, "Sr": 0, "La": 0, "Y": 21, "Sc": 0, "Ta": 0, "Ti": 0, "nitrogen": 28}, "nominal_atomic_percent": {"Si": 21.1, "Mg": 11.59, "Y": 8.69, "O": 42.21, "N": 16.41}, "method": "One small cell of this glass, which a learned potential quenched from the melt. r²SCAN in the DFT code relaxed the atoms without spin, in a cell whose volume the potential had set, and HSE06 was run on the result. A gap lies between a cell's highest filled and lowest empty levels at Γ, so tail and defect states count. The formation energy is from the elements' crystals and O₂ and N₂ molecules, with no correction. The quench is many orders of magnitude faster than any real melt's, and the glass has no hydrogen or pores, so a deposited film may be denser or lighter. This composition may crystallise, unmix or lose nitrogen when it is really melted.", "check_against_measurements": "None of these values has been checked against measurements.", "atoms_in_the_cell": {"Mg": 9, "N": 13, "O": 34, "Si": 17, "Y": 7}, "shows_crystalline_order": false, "formation_energy_ev_per_atom": -2.561, "r2scan_gap_ev": 3.641, "hse06_gap_ev": 4.508, "relaxation": {"converged": true, "steps": 6, "energy_change_ev": -0.112, "largest_force_left_ev_per_angstrom": 0.038}, "structure_from_the_learned_potential": {"cubic_cell_side_angstrom": 10.002, "positions_angstrom": {"Mg": [[6.352, 7.462, 9.674], [9.462, 5.841, 4.529], [3.901, 8.859, 7.601], [1.401, 7.8, 6.231], [6.936, 6.345, 2.118], [6.937, 3.055, 1.548], [9.374, 9.637, 9.158], [7.899, 0.943, 7.197], [1.668, 6.327, 2.416]], "N": [[5.528, 1.243, 5.329], [5.677, 4.687, 2.556], [5.893, 1.428, 0.648], [9.74, 1.603, 8.124], [6.658, 3.804, 5.19], [9.732, 7.318, 8.983], [0.935, 2.322, 2.441], [7.491, 6.553, 8.009], [2.108, 5.696, 8.962], [3.371, 0.75, 7.083], [9.424, 9.84, 2.863], [8.756, 2.835, 0.678], [9.491, 4.542, 8.64]], "O": [[7.421, 2.89, 8.252], [2.443, 2.482, 4.737], [4.488, 5.377, 7.912], [1.724, 3.431, 7.464], [0.563, 4.079, 4.649], [2.782, 4.514, 3.02], [7.555, 5.992, 3.92], [5.068, 9.007, 9.269], [2.053, 8.311, 8.157], [8.557, 9.112, 7.306], [8.295, 1.681, 5.466], [2.55, 6.276, 5.59], [4.073, 2.526, 2.388], [1.857, 7.541, 0.813], [7.724, 5.868, 0.491], [0.672, 0.345, 0.437], [9.631, 6.902, 6.224], [1.884, 9.71, 2.844], [1.049, 9.561, 5.249], [5.016, 5.844, 4.994], [4.519, 6.696, 0.117], [7.063, 1.938, 3.164], [7.546, 9.61, 9.822], [3.471, 7.187, 3.213], [4.723, 0.08, 2.69], [3.299, 0.656, 0.589], [6.247, 8.056, 1.677], [6.059, 0.768, 7.868], [0.367, 4.87, 1.966], [0.56, 7.376, 3.708], [1.345, 3.294, 0.005], [4.764, 3.05, 7.251], [4.011, 8.358, 5.594], [3.911, 4.265, 0.479]], "Si": [[8.872, 2.858, 8.97], [1.433, 7.265, 9.276], [4.476, 1.229, 1.529], [3.799, 5.492, 9.368], [0.687, 0.643, 2.018], [4.883, 1.484, 6.883], [1.619, 3.389, 3.6], [6.101, 0.283, 9.432], [6.248, 5.015, 4.154], [4.154, 4.117, 2.096], [0.577, 8.997, 3.758], [8.648, 5.945, 9.196], [0.208, 3.415, 1.295], [8.76, 7.538, 7.409], [1.162, 4.323, 8.713], [3.796, 6.968, 4.776], [6.854, 2.166, 4.764]], "Y": [[3.285, 4.275, 6.189], [2.045, 1.318, 8.907], [3.512, 0.391, 4.618], [6.464, 4.534, 7.302], [7.255, 9.938, 2.202], [0.422, 1.982, 5.94], [3.892, 8.397, 1.387]]}}, "structure_relaxed_by_dft": {"cubic_cell_side_angstrom": 10.002, "positions_angstrom": {"Mg": [[6.365, 7.485, 9.667], [9.454, 5.85, 4.521], [3.889, 8.859, 7.604], [1.403, 7.777, 6.225], [6.902, 6.348, 2.09], [6.966, 3.06, 1.543], [9.368, 9.655, 9.155], [7.887, 0.935, 7.189], [1.638, 6.331, 2.397]], "N": [[5.53, 1.273, 5.335], [5.665, 4.689, 2.562], [5.897, 1.412, 0.653], [9.724, 1.599, 8.113], [6.693, 3.818, 5.201], [9.724, 7.32, 9.003], [0.944, 2.325, 2.438], [7.496, 6.564, 7.996], [2.097, 5.702, 8.98], [3.369, 0.751, 7.091], [9.43, 9.838, 2.872], [8.774, 2.797, 0.679], [9.481, 4.531, 8.656]], "O": [[7.406, 2.899, 8.273], [2.446, 2.474, 4.741], [4.463, 5.381, 7.91], [1.745, 3.419, 7.494], [0.563, 4.088, 4.623], [2.768, 4.517, 3.005], [7.542, 6.013, 3.892], [5.053, 9.014, 9.265], [2.043, 8.297, 8.15], [8.615, 9.12, 7.289], [8.301, 1.69, 5.467], [2.556, 6.253, 5.595], [4.058, 2.524, 2.384], [1.873, 7.556, 0.812], [7.678, 5.828, 0.465], [0.672, 0.352, 0.444], [9.648, 6.883, 6.226], [1.902, 9.72, 2.86], [1.058, 9.547, 5.254], [5.015, 5.836, 5.0], [4.531, 6.695, 0.119], [7.058, 1.953, 3.161], [7.531, 9.599, 9.799], [3.451, 7.201, 3.234], [4.743, 0.088, 2.696], [3.311, 0.642, 0.598], [6.244, 8.073, 1.671], [6.059, 0.771, 7.859], [0.34, 4.891, 1.922], [0.572, 7.378, 3.718], [1.353, 3.29, 0.006], [4.767, 3.051, 7.275], [4.013, 8.342, 5.614], [3.907, 4.272, 0.474]], "Si": [[8.859, 2.85, 8.974], [1.424, 7.268, 9.283], [4.481, 1.227, 1.536], [3.79, 5.505, 9.368], [0.703, 0.64, 2.031], [4.877, 1.488, 6.886], [1.628, 3.376, 3.603], [6.09, 0.28, 9.418], [6.254, 5.02, 4.156], [4.147, 4.117, 2.094], [0.596, 8.998, 3.754], [8.637, 5.946, 9.194], [0.211, 3.412, 1.296], [8.772, 7.538, 7.411], [1.152, 4.335, 8.723], [3.794, 6.956, 4.792], [6.868, 2.178, 4.754]], "Y": [[3.279, 4.246, 6.194], [2.058, 1.364, 8.932], [3.547, 0.381, 4.629], [6.458, 4.537, 7.31], [7.248, 9.954, 2.159], [0.404, 1.912, 5.927], [3.911, 8.398, 1.397]]}}, "run_times": ["a learned potential's quench at 7 K/ps in LAMMPS, 4 melts to a run, 4 runs (399 to 403 atoms): 4,473 to 4,712 s each on 4 vCPUs (AMD EPYC).", "a learned potential's quench of 6 small cells in LAMMPS (80 atoms): 290 s on 4 vCPUs (AMD EPYC).", "r²SCAN relaxation, 6 runs (79 to 80 atoms): 28 to 66 s each on 16 vCPUs (Intel Xeon).", "r²SCAN single point, 6 runs (79 to 80 atoms): 10 to 11 s each on 16 vCPUs (Intel Xeon).", "HSE06 single point, 6 runs (79 to 80 atoms): 19 to 40 s each on 16 vCPUs (Intel Xeon)."]}